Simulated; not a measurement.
{"material": "P-4m2 HgCdTe₂(001) [zincblende (100)] on C2/c Y₂SiO₅(10-1)", "family": "junctions of semiconductors and insulators", "design": {"substrate": "Y2SiO5", "film": "HgCdTe2", "fit": 1}, "method": "One abrupt interface between two stoichiometric slabs in vacuum, at 0 K, with the film strained to the substrate. Indices are on the axes of each space group's standard setting. Each crystal was relaxed beforehand in r²SCAN+rVV10 in VASP. The learned potential PET-MAD ranked its faces and endings, and with D3 chose the arrangement, and but for magnetic metals and some other magnets set the film's thinning and inner displacements and each slab's far face, which DFT holds as they are. r²SCAN+rVV10 in our DFT code (PAW, 480 eV, dipole correction) relaxed up to 6 Å on each side of the interface, and the same atoms of each slab alone, for up to three pairs of endings. The values are those of the pair with the highest work of separation less the cost of its two cuts, which is the potential's less what the bare slabs gain in DFT. Band edges are those of the unstrained bulk crystals in HSE06, plus any spin–orbit shift from r²SCAN in VASP, lined up by the atoms' potentials in each slab's middle, and followed to the interface along any field there.", "check_against_measurements": {"summary": "The valence offsets were compared with published measurements on 103 pairs, whatever face was measured, and the conduction offsets on 40, many of them derived from measured gaps. They were 0.91 and 0.93 eV off (root mean square). Half of the valence offsets were within 0.38 eV, but 19 missed by over 1 eV, and the worst by 3.9 eV. Sorted afterwards, those with a face that is said to be made neutral by a partly filled plane, or with a warning of a field, did no better than predicting no change, and those with a gap of over 6 eV were about 1.2 eV off. The work and the dipole are unchecked. About a fifth of the library was added after this comparison: most of its magnets, ordered alloys and semimetals, every crystal of over 24 atoms, and those with Pr, Nd or a noble gas.", "properties": {"valence offset": {"bar": "missed, with a mean error in a change of 0.92 eV, against a bar of 0.35 and 1.76 for predicting no change", "least_change_taken_as_resolved": "0.95 eV"}, "conduction offset": {"bar": "missed, with a mean error in a change of 0.70 eV, against a bar of 0.35 and 1.42 for predicting no change", "least_change_taken_as_resolved": "0.95 eV"}}}, "warnings": ["Spin–orbit coupling may close or invert HgCdTe₂'s gap, which these edges don't allow for, so they may be out by a few tenths of an eV.", "Under this face, HgCdTe₂'s ordered cell has planes with unlike shares of Hg and Cd, where a random alloy's are alike. So its bare levels and the values belong to this ordering and ending, and needn't be the alloy's.", "Only those faces of Y₂SiO₅ that have small cells were tried, so it may have one of lower energy.", "HgCdTe₂ is a small ordered cell, which stands for a crystal whose mixed atoms are usually disordered. Its gap and band edges may differ from a random one's by a few tenths of an eV.", "Nothing tests how far the two crystals would react in time, or whether this interface could be grown. Other faces, endings or oxygen contents can give very different values."], "caution": "Some of these results are doubtful; see the notes after them.", "substrate": {"formula": "Y2SiO5", "space_group": "C2/c", "lattice_lengths_A": [14.412, 6.704, 10.377], "face": "(10-1)", "cells_in_the_ending": 1, "outer_planes_before_relaxing": "O₄, Y₂ at 0.4 Å, Si₂O₂ at 1.0 Å, Y₂O₂ at 1.7 Å", "on_the_relaxed_bare_face": "each element's outermost atom lies at a depth of 0.0 Å for O, 0.7 Å for Y and 0.8 Å for Si", "hse06_gap_eV": 6.56, "r2scan_rvv10_gap_without_spin_orbit_coupling_eV": 5.42, "spin_orbit_coupling_included": true, "bare_ionisation_energy_eV": 8.18, "bare_electron_affinity_eV": 1.62}, "film": {"formula": "HgCdTe2", "space_group": "P-4m2", "lattice_lengths_A": [4.609, 4.609, 6.555], "face": "(001)", "cells_in_the_ending": 2, "outer_planes_before_relaxing": "Hg, Te₂ at 1.6 Å", "on_the_relaxed_bare_face": "each element's outermost atom lies at a depth of 0.0 Å for Hg, 0.1 Å for Te and 1.8 Å for Cd", "note": "The lattice lengths are the unstrained crystal's, and the bare levels the strained film's.", "hse06_gap_eV": 0.43, "r2scan_rvv10_gap_without_spin_orbit_coupling_eV": 0.29, "spin_orbit_coupling_included": true, "bare_ionisation_energy_eV": 5.06, "bare_electron_affinity_eV": 4.63}, "fit": "4 cells of HgCdTe₂(001) on 1 of Y₂SiO₅(10-1), with [1-10] along [010], in 83.7 Å² and 192 atoms; the film is strained by +2.9% and −4.2% in the plane and +1.1% along its normal", "values": {"valence_offset_eV": 2.54, "conduction_offset_eV": -3.59, "work_of_separation_J_per_m2": 0.43, "shortest_distance_across_A": 2.53, "interface_dipole_eV": -0.58, "alignment": "straddling (type I), with the lower conduction edge in HgCdTe₂ and the higher valence edge in HgCdTe₂"}, "standard_errors": {}, "definitions": {"valence_offset_eV": "The film's valence edge less the substrate's.", "conduction_offset_eV": "The film's conduction edge less the substrate's.", "work_of_separation_J_per_m2": "The energy to part the interface into two relaxed slabs, with the film still strained.", "shortest_distance_across_A": "The shortest distance between an atom of the substrate and one of the film.", "interface_dipole_eV": "How far joining raises the film's levels against the substrate's, from where a common vacuum level puts them."}, "search": ["the learned potential PET-MAD, with D3's dispersion, relaxed 32 placings of 2 pairs of endings, and has a work of separation of 0.45 J/m² for this one", "Y₂SiO₅ ends, before relaxing and in one cell of its face, in O₄, Y₂ at 0.4 Å, Si₂O₂ at 1.0 Å, Y₂O₂ at 1.7 Å", "HgCdTe₂(001) is made neutral by a partly filled outer plane, and ends, before relaxing and in 2 cells of its face, in Hg, Te₂ at 1.6 Å", "HgCdTe₂'s indices are on its ordered cell's axes, and its (001) is the (100) face of its parent zincblende"], "other_endings": ["in the same DFT with Y₂SiO₅ ending in O₂, Y₂O₂ at 0.4 Å, Si₂O₂ at 1.2 Å, Y₂O₂ at 1.8 Å, which ranks 0.15 J/m² behind: valence offset +2.16 eV, conduction offset −3.97 eV, dipole +0.05 eV and work of separation 0.41 J/m², with a bare ionisation energy of 7.17 eV for Y₂SiO₅ and Hg–O nearest across (its joined cell's furthest atom, of Hg, moved 1.49 Å; less sure, for a rearranged joined cell and a rearranged bare slab)"], "bonding": "shortest distance across 2.53 Å (Hg–O, the film's atom first); contacts within 1.17 times their covalent radii and 0.7 Å of both atoms' shortest: Te–Y 3.6 per nm² at 3.20–3.63 Å, Hg–Y 1.2 per nm² at 3.56 Å", "structure": {"cell_A": [[6.704, 0.0, 0.0], [0.0, 12.488, 0.0], [0.0, 0.0, 60.48]], "symbols": "O O O O Y Y O O Si Si Y Y O O O O O O O O Y Y Si Si O O Y Y O O O O O O O O Y Y O O Si Si Y Y O O O O O O O O Y Y Si Si O O Y Y O O O O O O O O Y Y O O Si Si Y Y O O O O O O O O Y Y Si Si O O Y Y O O O O O O O O Y Y O O Si Si Y Y O O O O O O O O Y Y Si Si O O Y Y O O O O Hg Te Te Cd Cd Te Te Hg Hg Te Te Cd Cd Te Te Hg Hg Te Te Cd Cd Te Te Hg Hg Te Te Cd Cd Te Te Hg Hg Te Te Cd Cd Te Te Hg Hg Te Te Cd Cd Te Te Hg Hg Te Te Cd Cd Te Te Hg Hg Te Te Cd Cd Te Te Hg", "substrate_atoms": 128, "positions_from_the_learned_potential_A": [[1.58, 6.9, 7.79], [1.78, 0.65, 7.79], [0.39, 9.42, 7.62], [2.98, 3.18, 7.65], [1.71, 4.81, 8.35], [1.65, 11.05, 8.34], [3.74, 10.59, 8.58], [6.33, 4.35, 8.58], [0.77, 8.1, 8.49], [2.59, 1.86, 8.5], [5.97, 2.32, 9.29], [4.08, 8.55, 9.29], [1.82, 8.75, 9.61], [1.52, 2.51, 9.61], [3.91, 1.32, 9.34], [6.14, 7.56, 9.31], [6.33, 0.09, 9.98], [3.73, 6.33, 9.98], [1.38, 5.3, 10.56], [1.97, 11.54, 10.56], [4.23, 11.78, 10.39], [5.83, 5.54, 10.38], [2.75, 5.92, 11.22], [0.6, 12.17, 11.22], [5.97, 3.35, 11.17], [4.09, 9.59, 11.18], [1.71, 9.34, 11.75], [1.65, 3.1, 11.75], [3.37, 4.61, 11.96], [6.68, 10.86, 11.95], [2.44, 7.16, 12.19], [0.92, 0.92, 12.19], [4.31, 12.09, 12.71], [5.74, 5.85, 12.7], [3.34, 2.12, 12.99], [0.01, 8.36, 12.99], [4.99, 9.9, 13.18], [5.06, 3.65, 13.18], [0.65, 3.32, 13.66], [2.7, 9.57, 13.66], [3.96, 0.81, 13.73], [6.09, 7.05, 13.73], [2.5, 7.41, 14.41], [0.85, 1.17, 14.41], [5.29, 1.43, 14.48], [4.77, 7.67, 14.48], [0.44, 6.56, 14.88], [2.91, 0.32, 14.88], [2.91, 5.28, 15.08], [0.44, 11.52, 15.08], [4.77, 10.41, 15.48], [5.29, 4.16, 15.48], [0.85, 4.43, 15.56], [2.5, 10.67, 15.56], [6.09, 11.03, 16.23], [3.96, 4.79, 16.23], [2.7, 8.52, 16.3], [0.65, 2.27, 16.3], [5.06, 1.94, 16.78], [4.99, 8.19, 16.78], [0.01, 9.72, 16.97], [3.34, 3.47, 16.97], [5.72, 12.25, 17.22], [4.33, 6.0, 17.22], [0.98, 4.72, 17.81], [2.37, 10.96, 17.81], [6.7, 7.25, 18.06], [3.36, 1.0, 18.06], [1.64, 2.53, 18.25], [1.71, 8.78, 18.25], [4.0, 8.45, 18.73], [6.06, 2.2, 18.73], [0.61, 5.93, 18.8], [2.74, 12.18, 18.8], [5.86, 0.05, 19.47], [4.2, 6.29, 19.47], [1.94, 6.56, 19.54], [1.41, 0.31, 19.54], [3.79, 11.69, 19.95], [6.27, 5.44, 19.95], [6.27, 10.4, 20.15], [3.79, 4.16, 20.15], [1.41, 3.05, 20.55], [1.94, 9.29, 20.55], [4.2, 9.55, 20.62], [5.86, 3.31, 20.62], [2.74, 3.67, 21.29], [0.61, 9.91, 21.29], [6.06, 1.16, 21.36], [4.0, 7.4, 21.36], [1.71, 7.07, 21.84], [1.64, 0.82, 21.84], [3.38, 2.35, 22.01], [6.68, 8.59, 22.0], [2.38, 4.88, 22.29], [0.97, 11.13, 22.28], [4.29, 9.83, 22.86], [5.81, 3.57, 22.86], [3.26, 12.35, 23.2], [0.08, 6.11, 23.16], [4.99, 7.66, 23.3], [5.08, 1.4, 23.32], [0.72, 1.14, 23.83], [2.62, 7.37, 23.84], [3.94, 11.03, 23.87], [6.12, 4.79, 23.85], [2.45, 5.18, 24.56], [0.93, 11.44, 24.56], [5.31, 11.71, 24.49], [4.74, 5.45, 24.45], [0.36, 4.36, 25.12], [2.97, 10.52, 25.09], [2.95, 3.12, 25.16], [0.39, 9.37, 25.12], [4.71, 8.13, 25.53], [5.36, 1.95, 25.54], [0.98, 2.07, 25.79], [2.36, 8.3, 25.76], [6.01, 8.87, 26.26], [4.05, 2.62, 26.28], [2.94, 6.25, 26.45], [0.48, 0.05, 26.41], [5.1, 12.21, 26.69], [5.12, 5.97, 26.61], [0.12, 7.57, 26.85], [3.3, 1.32, 26.91], [5.43, 10.09, 27.14], [4.57, 3.87, 27.17], [6.36, 8.04, 52.86], [4.46, 3.62, 52.74], [1.56, 6.22, 52.75], [3.01, 8.04, 51.06], [6.37, 4.92, 51.0], [4.69, 6.5, 49.38], [1.34, 3.34, 49.38], [6.36, 8.04, 47.72], [3.01, 4.92, 47.72], [4.68, 3.36, 46.05], [1.33, 6.48, 46.05], [3.01, 8.04, 44.4], [6.36, 4.92, 44.4], [4.68, 6.48, 42.75], [1.33, 3.36, 42.75], [6.36, 8.04, 41.09], [3.01, 4.92, 41.09], [4.68, 3.36, 39.42], [1.33, 6.48, 39.42], [3.01, 8.04, 37.77], [6.36, 4.92, 37.77], [4.68, 6.48, 36.12], [1.33, 3.36, 36.12], [6.36, 8.04, 34.46], [3.01, 4.92, 34.46], [4.64, 3.36, 32.78], [1.25, 6.38, 32.79], [2.83, 8.08, 31.25], [6.29, 4.85, 31.05], [4.79, 6.79, 29.65], [1.02, 3.18, 29.21], [2.89, 5.04, 28.79], [6.36, 1.79, 52.86], [4.46, 9.86, 52.74], [1.56, 12.46, 52.75], [3.01, 1.8, 51.06], [6.37, 11.17, 51.0], [4.69, 0.25, 49.38], [1.34, 9.58, 49.38], [6.36, 1.8, 47.72], [3.01, 11.16, 47.72], [4.68, 9.6, 46.05], [1.33, 0.24, 46.05], [3.01, 1.8, 44.4], [6.36, 11.16, 44.4], [4.68, 0.24, 42.75], [1.33, 9.6, 42.75], [6.36, 1.8, 41.09], [3.01, 11.16, 41.09], [4.68, 9.6, 39.42], [1.33, 0.24, 39.42], [3.01, 1.8, 37.77], [6.36, 11.16, 37.77], [4.68, 0.24, 36.12], [1.33, 9.6, 36.12], [6.36, 1.8, 34.46], [3.01, 11.16, 34.46], [4.67, 9.6, 32.8], [1.38, 0.27, 32.79], [2.84, 2.01, 31.07], [6.47, 11.08, 31.22], [5.04, 0.59, 29.76], [1.23, 9.46, 29.35], [3.12, 11.28, 29.49]], "relaxed_positions_A": [[1.58, 6.9, 7.79], [1.78, 0.65, 7.79], [0.39, 9.42, 7.62], [2.98, 3.18, 7.65], [1.71, 4.81, 8.35], [1.65, 11.05, 8.34], [3.74, 10.59, 8.58], [6.33, 4.35, 8.58], [0.77, 8.1, 8.49], [2.59, 1.86, 8.5], [5.97, 2.32, 9.29], [4.08, 8.55, 9.29], [1.82, 8.75, 9.61], [1.52, 2.51, 9.61], [3.91, 1.32, 9.34], [6.14, 7.56, 9.31], [6.33, 0.09, 9.98], [3.73, 6.33, 9.98], [1.38, 5.3, 10.56], [1.97, 11.54, 10.56], [4.23, 11.78, 10.39], [5.83, 5.54, 10.38], [2.75, 5.92, 11.22], [0.6, 12.17, 11.22], [5.97, 3.35, 11.17], [4.09, 9.59, 11.18], [1.71, 9.34, 11.75], [1.65, 3.1, 11.75], [3.37, 4.61, 11.96], [6.68, 10.86, 11.95], [2.44, 7.16, 12.19], [0.92, 0.92, 12.19], [4.31, 12.09, 12.71], [5.74, 5.85, 12.7], [3.34, 2.12, 12.99], [0.01, 8.36, 12.99], [4.99, 9.9, 13.18], [5.06, 3.65, 13.18], [0.65, 3.32, 13.66], [2.7, 9.57, 13.66], [3.96, 0.81, 13.73], [6.09, 7.05, 13.73], [2.5, 7.41, 14.41], [0.85, 1.17, 14.41], [5.29, 1.43, 14.48], [4.77, 7.67, 14.48], [0.44, 6.56, 14.88], [2.91, 0.32, 14.88], [2.91, 5.28, 15.08], [0.44, 11.52, 15.08], [4.77, 10.41, 15.48], [5.29, 4.16, 15.48], [0.85, 4.43, 15.56], [2.5, 10.67, 15.56], [6.09, 11.03, 16.23], [3.96, 4.79, 16.23], [2.7, 8.52, 16.3], [0.65, 2.27, 16.3], [5.06, 1.94, 16.78], [4.99, 8.19, 16.78], [0.01, 9.72, 16.97], [3.34, 3.47, 16.97], [5.72, 12.25, 17.22], [4.33, 6.0, 17.22], [0.98, 4.72, 17.81], [2.37, 10.96, 17.81], [6.7, 7.25, 18.06], [3.36, 1.0, 18.06], [1.64, 2.53, 18.25], [1.71, 8.78, 18.25], [4.0, 8.45, 18.73], [6.06, 2.2, 18.73], [0.61, 5.93, 18.8], [2.74, 12.18, 18.8], [5.86, 0.05, 19.47], [4.2, 6.29, 19.47], [1.94, 6.56, 19.54], [1.41, 0.31, 19.54], [3.79, 11.69, 19.95], [6.27, 5.44, 19.95], [6.27, 10.4, 20.15], [3.79, 4.16, 20.15], [1.41, 3.05, 20.55], [1.94, 9.29, 20.55], [4.2, 9.55, 20.62], [5.86, 3.31, 20.62], [2.74, 3.67, 21.29], [0.61, 9.91, 21.29], [6.06, 1.16, 21.36], [4.0, 7.4, 21.36], [1.71, 7.07, 21.84], [1.64, 0.82, 21.84], [3.38, 2.35, 22.02], [6.68, 8.59, 22.01], [2.38, 4.88, 22.3], [0.97, 11.13, 22.28], [4.28, 9.82, 22.86], [5.82, 3.56, 22.86], [3.26, 12.35, 23.19], [0.07, 6.11, 23.14], [4.99, 7.66, 23.3], [5.08, 1.4, 23.31], [0.72, 1.15, 23.83], [2.62, 7.37, 23.85], [3.95, 11.03, 23.87], [6.11, 4.8, 23.84], [2.44, 5.19, 24.57], [0.94, 11.45, 24.56], [5.32, 11.71, 24.47], [4.73, 5.46, 24.42], [0.33, 4.4, 25.14], [2.99, 10.54, 25.1], [2.92, 3.13, 25.2], [0.41, 9.39, 25.16], [4.74, 8.12, 25.52], [5.35, 1.97, 25.53], [0.95, 2.08, 25.78], [2.39, 8.31, 25.77], [6.02, 8.87, 26.26], [4.04, 2.62, 26.3], [2.96, 6.26, 26.46], [0.47, 0.06, 26.41], [5.08, 12.2, 26.68], [5.17, 5.95, 26.58], [0.12, 7.56, 26.85], [3.33, 1.3, 26.94], [5.42, 10.08, 27.15], [4.57, 3.87, 27.19], [6.36, 8.06, 52.85], [4.46, 3.64, 52.74], [1.57, 6.24, 52.75], [3.02, 8.06, 51.05], [6.37, 4.94, 51.0], [4.69, 6.52, 49.38], [1.34, 3.36, 49.38], [6.36, 8.07, 47.71], [3.01, 4.94, 47.71], [4.69, 3.38, 46.05], [1.33, 6.5, 46.05], [3.01, 8.07, 44.4], [6.36, 4.94, 44.4], [4.69, 6.5, 42.75], [1.33, 3.38, 42.75], [6.36, 8.07, 41.09], [3.01, 4.94, 41.09], [4.69, 3.38, 39.42], [1.33, 6.5, 39.42], [3.01, 8.07, 37.77], [6.36, 4.94, 37.77], [4.69, 6.5, 36.12], [1.33, 3.38, 36.12], [6.36, 8.07, 34.46], [3.01, 4.94, 34.46], [4.64, 3.38, 32.79], [1.25, 6.4, 32.81], [2.84, 8.09, 31.25], [6.29, 4.87, 31.05], [4.78, 6.8, 29.64], [1.03, 3.21, 29.23], [2.86, 5.09, 28.7], [6.36, 1.82, 52.85], [4.46, 9.89, 52.74], [1.57, 12.48, 52.75], [3.02, 1.82, 51.05], [6.37, 11.19, 51.0], [4.69, 0.28, 49.38], [1.34, 9.6, 49.38], [6.36, 1.82, 47.71], [3.01, 11.19, 47.71], [4.69, 9.63, 46.05], [1.33, 0.26, 46.05], [3.01, 1.82, 44.4], [6.36, 11.19, 44.4], [4.69, 0.26, 42.75], [1.33, 9.63, 42.75], [6.36, 1.82, 41.09], [3.01, 11.19, 41.09], [4.69, 9.63, 39.42], [1.33, 0.26, 39.42], [3.01, 1.82, 37.77], [6.36, 11.19, 37.77], [4.69, 0.26, 36.12], [1.33, 9.63, 36.12], [6.36, 1.82, 34.46], [3.01, 11.19, 34.46], [4.66, 9.61, 32.82], [1.39, 0.29, 32.8], [2.86, 2.02, 31.06], [6.46, 11.1, 31.23], [5.04, 0.59, 29.76], [1.21, 9.46, 29.38], [3.11, 11.27, 29.49]], "largest_force_eV_per_A": 0.051}, "notes_on_the_results": {"known_limit": "Our DFT code often warns that a k-mesh, which is shifted off Γ, lacks the crystal's symmetry. For 107 bulk crystals with that warning, the HSE06 gaps were within 0.1 eV of VASP's. Its effect on the slabs is untested. ", "warnings": ["HgCdTe₂'s bare levels, and so the dipole, are those of its partly filled plane, and may be far from a real surface's. So may the line-up, where the crystals hardly bond.", "The joined cell has rearranged, moving an atom of Hg in HgCdTe₂ by 1.7 Å, and another search could end elsewhere.", "Alone, the slab of HgCdTe₂ has rearranged, moving an atom of Hg by 1.5 Å, much as in the joined cell. Its bare levels are that slab's, and the work is measured against it."]}, "run_times": ["structure search with the learned potential PET-MAD and D3 (192 atoms): 779 s on 16 vCPUs (AMD EPYC).", "r²SCAN+rVV10 potentials and edges of a bulk crystal in our DFT code, 2 runs (4 to 32 atoms): 4 to 22 s each on 16 vCPUs (AMD EPYC, Intel Xeon).", "HSE06 band edges of a bulk crystal in our DFT code (32 atoms): 7 s on 60 vCPUs (AMD EPYC).", "HSE06 band edges of a bulk crystal in our DFT code (4 atoms): 8 s on 16 vCPUs (AMD EPYC).", "r²SCAN+rVV10 relaxation of a slab in our DFT code, 5 runs (64 to 192 atoms): 97 to 1,281 s each on 16 vCPUs (AMD EPYC).", "r²SCAN+rVV10 single point of a slab in our DFT code, 5 runs (64 to 192 atoms): 78 to 461 s each on 16 vCPUs (AMD EPYC, Intel Xeon)."]}